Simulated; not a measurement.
{"formula": "Lu7YO12", "space_group": "I2_12_12_1", "property": "lattice thermal conductivity", "of": {"temperature_K": 600}, "method": {"name": "the phonons' Boltzmann equation with three-phonon, four-phonon and isotope scattering, and wave-like tunnelling between branches, on forces from r²SCAN", "program": "The DFT code, phono3py 4.13 and FourPhonon 1.3, with our own scripts for the force constants", "known_error": "In our test of r²SCAN near 300 K on 44 crystals that are bonded in three dimensions, it lay typically 13% above single crystals' measured values and 50% above polycrystals', and one in ten was off by a factor of 2."}, "notes": ["Lu and Y are ordered here on sites with like surroundings, over which a real sample may mix them at random. The conductivity is the ordered model's. Scattering by disorder is left out, so the disordered alloy's may be several times lower, above all where it mixes unlike masses.", "The conductivity is a mean over directions, for the perfect lattice as it is at 0 K, whether or not that survives to this temperature.", "The force constants were fitted to the forces in 70 randomly displaced supercells, with Born charges found by perturbation theory with r²SCAN.", "The strongest bonds set the cubic forces' share, which says little of a loosely held atom.", "The carriers' medians are weighted by the heat that each mode carries, and that of the free path needn't be the product of the other two. These medians follow whichever modes still carry the heat, so more scattering can raise them.", "Branches are counted from the lowest at each wavevector.", "The phonons' mesh has 250 wavevectors, and a listed mode's share of the heat is that of all its equivalent wavevectors together. The modes nearest Γ also stand for the longer waves that the mesh misses, so their shares, and those of the lowest frequencies, depend on the mesh.", "Tunnelling between branches is in the conductivity, and is left out of the shares of the heat and of the medians.", "An element's sites are numbered in the order in which the structure lists them.", "Wavevectors q are in the reciprocal axes of the conventional cell.", "The remaining notes are on the crystal's structure and ground state.", "The gap in r²SCAN is typically 20 to 30% too narrow, by our tests."], "structure": {"cell": {"a": 10.386, "b": 10.392, "c": 10.393}, "sites": [["Lu", "4a", 0.2159, 0, 0.25], ["Lu", "4a", 0.718, 0, 0.25], ["Lu", "4b", 0.25, 0.2831, 0], ["Lu", "4b", 0.25, 0.7843, 0], ["Lu", "4c", 0, 0.25, 0.2169], ["Lu", "8d", 0.0008, 0.4998, 0.4985], ["Y", "4c", 0, 0.25, 0.7176], ["O", "8d", 0.0972, 0.1418, 0.3698], ["O", "8d", 0.0993, 0.3604, 0.8722], ["O", "8d", 0.1296, 0.4019, 0.1426], ["O", "8d", 0.1312, 0.0945, 0.6393], ["O", "8d", 0.1413, 0.1302, 0.0976], ["O", "8d", 0.1431, 0.3704, 0.5971]], "relaxed_in": "r²SCAN", "starting_structure": "a guess, made by putting other elements into another crystal's structure, and relaxing or resizing it with learned potentials"}, "values": {"conductivity_W_per_m_K": 5.6, "conductivity_by_axis_W_per_m_K": {"a": 5.6, "b": 5.8, "c": 5.6}, "isotopically_pure_conductivity_W_per_m_K": 5.6, "conductivity_in_100_nm_grains_W_per_m_K": 3.5, "conductivity_by_axis_within_one_100_nm_grain_W_per_m_K": {"a": 3.4, "b": 3.5, "c": 3.5}, "frequency_below_which_heat_is_carried_in_100_nm_grains_cm-1": {"50%": 59, "90%": 127}, "percent_of_heat_by_the_lowest_three_branches_in_100_nm_grains": 67, "lattice_thermal_diffusivity_mm2_per_s": 2.0, "isochoric_heat_capacity_MJ_per_m3_K": 2.79, "heat_carriers": {"median_free_path_nm": 68, "median_speed_km_per_s": 2.6, "median_lifetime_ps": 23, "percent_of_heat_capacity_that_carries_half_the_heat": 0.41}, "frequency_below_which_heat_is_carried_cm-1": {"50%": 47, "90%": 96}, "percent_of_heat_by_frequency_cm-1": {"0 to 40": 39, "40 to 60": 31, "60 to 80": 13, "80 to 100": 8, "100 to 120": 3, "120 to 140": 2, "over 140": 4}, "percent_of_heat_by_branch": {"1": 28, "2": 23, "3": 29, "4": 2, "5": 3, "6": 1, "7 to 120": 14}, "modes_that_carry_the_most_heat": [{"branch": 3, "at": "q = (0, 1/5, 0)", "equivalent_wavevectors": 2, "frequency_cm-1": 33, "speed_km_per_s": 5.2, "lifetime_ps": 59, "percent_of_heat": 3.5}, {"branch": 3, "at": "q = (0, 0, 1/5)", "equivalent_wavevectors": 2, "frequency_cm-1": 34, "speed_km_per_s": 5.2, "lifetime_ps": 56, "percent_of_heat": 3.3}, {"branch": 3, "at": "q = (1/5, 0, 0)", "equivalent_wavevectors": 2, "frequency_cm-1": 33, "speed_km_per_s": 5.1, "lifetime_ps": 55, "percent_of_heat": 3.3}, {"branch": 3, "at": "q = (1/5, 1/5, 1/5)", "equivalent_wavevectors": 8, "frequency_cm-1": 60, "speed_km_per_s": 5.1, "lifetime_ps": 15, "percent_of_heat": 2.8}, {"branch": 3, "at": "q = (1/5, 1/5, 0)", "equivalent_wavevectors": 4, "frequency_cm-1": 49, "speed_km_per_s": 5.2, "lifetime_ps": 24, "percent_of_heat": 2.4}, {"branch": 3, "at": "q = (1/5, 0, 1/5)", "equivalent_wavevectors": 4, "frequency_cm-1": 48, "speed_km_per_s": 5.1, "lifetime_ps": 24, "percent_of_heat": 2.4}, {"branch": 3, "at": "q = (0, 1/5, 1/5)", "equivalent_wavevectors": 4, "frequency_cm-1": 48, "speed_km_per_s": 5.1, "lifetime_ps": 24, "percent_of_heat": 2.4}, {"branch": 1, "at": "q = (1/5, 1/5, 0)", "equivalent_wavevectors": 4, "frequency_cm-1": 24, "speed_km_per_s": 2.5, "lifetime_ps": 95, "percent_of_heat": 2.4}], "heat_capacity_weighted_anharmonic_linewidth_percent_of_frequency": 3.0, "cubic_forces_at_classical_thermal_displacements_percent_of_harmonic": 20, "four_phonon_percent_of_heat_carrying_phonons_scattering": 5, "tunnelling_percent_of_conductivity": 14}, "ground_state": {"method": "r²SCAN", "program": "dft", "energy_above_hull_meV_per_atom": 2, "magnetic_order": "none"}, "notes_on_the_results": {"notes": ["The conductivity would be 4% higher without four-phonon scattering, and unchanged in the relaxation-time approximation.", "Our own correction for the longest sound waves, which phono3py's mesh samples poorly, gives 14% of the conductivity.", "The grains' walls are taken to scatter every phonon. The conductivity in grains includes 0.78 W/(m K) of tunnelling, which was calculated again with the walls' scattering added to the modes' widths. The values by axis within one grain include tunnelling.", "Tunnelling isn't calculated again for the mean values without four-phonon scattering and with one isotope of each element, but is held at 0.78 W/(m K).", "By the fitted force constants, the lowest optical mode at Γ is 84 cm⁻¹, with 95% of its kinetic energy on Lu (72% on Lu6); and the lowest mode of the waves that double the cell, at q = (1/2, 0, 1/2), is 55 cm⁻¹, with 91% of its kinetic energy on Lu (25% on Lu6 and 21% on Lu5). A mode can be low because its atoms are heavy, so these shares needn't show which atom is held most loosely.", "A separate calculation of its harmonic spectrum, by frozen waves, found no imaginary mode at its own wavevectors."]}, "run_times": {"this_property": ["Drawing of randomly displaced supercells: 6 s on 4 vCPUs (Intel Xeon).", "r²SCAN single point, 74 runs: from 13 s (120 atoms, 2 k-points) to 3.2 min (200 atoms, 2 k-points) on 16 vCPUs, summing to 71 min.", "r²SCAN DFPT permittivity and Born charges with their ground state (40 atoms, 3×3×3 k-mesh, further k-points of its own for the field's response): 1.8 min on 16 vCPUs (Intel Xeon).", "phono3py and FourPhonon, phonon Boltzmann transport with three-phonon scattering and randomly sampled four-phonon processes, after a fit of force constants to given forces (40 atoms, 250 three-phonon q-points): 18 min on 16 vCPUs (Intel Xeon).", "Together these used 24 vCPU-hours."]}}